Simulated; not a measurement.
{"formula": "Bi2Nb3Se6", "space_group": "P6_3/mcm", "property": "Bader charges", "method": {"name": "r²SCAN+rVV10, with Bader's analysis of the density", "program": "our DFT code", "known_error": "In our tests on over 100 crystals, our DFT code's and VASP's mean charges of an element differed by 0.01 e in the median, and by about 0.3 e at most, in perchlorates, where our DFT code's match a calculation with all the electrons."}, "notes": ["A Bader charge is not an oxidation state: in a salt it's usually smaller, and in an alloy it also counts how the atoms share the space.", "Our own script averages the atoms' charges, and gives any maximum of the density on a bond between two like atoms of a non-metal or metalloid to those atoms.", "Electrons between the atoms, as in an electride, count as an atom's unless the density has a maximum there.", "The values leave out spin–orbit coupling."], "values": {"mean_charges_e": {"Bi": 0.44, "Nb": 1.4, "Se": -0.85}, "mean_basin_volumes_Å3": {"Bi": 38.8, "Nb": 14.0, "Se": 26.4}}, "structure": {"cell": {"a": 5.947, "c": 18.15}, "sites": [["Bi", "4d", "1/3", "2/3", 0], ["Nb", "6g", 0.3235, 0, 0.25], ["Se", "4e", 0, 0, 0.1549], ["Se", "8h", "1/3", "2/3", 0.1602]], "relaxed_in": "r²SCAN+rVV10", "starting_structure": "a guess, made by putting other elements into another crystal's structure, and relaxing or resizing it with learned potentials"}, "ground_state": {"method": "r²SCAN+rVV10", "program": "our DFT code", "energy_above_hull_meV_per_atom": 10, "magnetic_order": "none"}, "run_times": {"this_property": ["Our DFT code, r²SCAN+rVV10 single point with Bader charges (22 atoms, 243 k-points): 24 s on 16 vCPUs (AMD EPYC)."]}}